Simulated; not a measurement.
{"formula": "K3Pb(HF2)F6", "space_group": "C2/c", "property": "Bader charges", "method": {"name": "r²SCAN, with Bader's analysis of the density", "program": "our DFT code", "known_error": "In our tests on over 100 crystals, our DFT code's and VASP's mean charges of an element differed by 0.01 e in the median, and by about 0.3 e at most, in perchlorates, where our DFT code's match a calculation with all the electrons."}, "notes": ["Sites are numbered by element in the order of the structure's list, and are given only where an element's atoms differ by 0.05 e or more.", "A Bader charge is not an oxidation state: in a salt it's usually smaller, and in an alloy it also counts how the atoms share the space.", "Our own script averages the atoms' charges, and gives any maximum of the density on a bond between two like atoms of a non-metal or metalloid to those atoms.", "The values leave out spin–orbit coupling.", "The remaining notes are on the crystal's structure and ground state.", "The gap of a halide in r²SCAN is typically 25 to 35% too narrow, by our tests."], "values": {"mean_charges_e": {"K": 0.91, "Pb": 2.49, "H": 0.73, "F": -0.74}, "charges_of_unlike_sites_e": {"F1": -0.71, "F2": -0.72, "F3": -0.73, "F4": -0.81, "F5": -0.72}, "mean_basin_volumes_Å3": {"K": 19.6, "Pb": 13.0, "H": 0.9, "F": 17.5}}, "structure": {"cell": {"a": 9.006, "b": 13.909, "c": 6.941, "beta": 93.67}, "sites": [["K", "4e", 0, 0.1492, 0.25], ["K", "8f", 0.222, 0.3992, 0.2129], ["Pb", "4e", 0, 0.6787, 0.25], ["H", "4a", 0, 0, 0], ["F", "4e", 0, 0.5301, 0.25], ["F", "4e", 0, 0.8276, 0.25], ["F", "8f", 0.0384, 0.3178, 0.457], ["F", "8f", 0.1235, 0.0154, 0.4943], ["F", "8f", 0.2261, 0.3167, 0.828]], "relaxed_in": "r²SCAN", "starting_structure": "a guess, made by putting other elements into another crystal's structure, and relaxing or resizing it with learned potentials"}, "ground_state": {"method": "r²SCAN", "program": "our DFT code", "energy_above_hull_meV_per_atom": 0, "magnetic_order": "none"}, "run_times": {"this_property": ["Our DFT code, r²SCAN single point with Bader charges (26 atoms, 90 k-points): 16 s on 16 vCPUs (Intel Xeon)."]}}